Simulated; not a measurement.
{"material": "P4₂/nmc HfO₂(100) on F-43m ZnS(100)", "family": "junctions of semiconductors and insulators", "design": {"substrate": "ZnS", "film": "HfO2 P4_2/nmc", "fit": 1}, "method": "One abrupt interface between two stoichiometric slabs in vacuum, at 0 K, with the film strained to the substrate. Indices are on the axes of each space group's standard setting. Each crystal was relaxed beforehand in r²SCAN+rVV10 in VASP. The learned potential PET-MAD ranked its faces and endings, and with D3 chose the arrangement, and but for magnetic metals and some other magnets set the film's thinning and inner displacements and each slab's far face, which DFT holds as they are. r²SCAN+rVV10 in our DFT code (PAW, 480 eV, dipole correction) relaxed up to 6 Å on each side of the interface, and the same atoms of each slab alone, for up to three pairs of endings. The values are those of the pair with the highest work of separation less the cost of its two cuts, which is the potential's less what the bare slabs gain in DFT. Band edges are those of the unstrained bulk crystals in HSE06, plus any spin–orbit shift from r²SCAN in VASP, lined up by the atoms' potentials in each slab's middle, and followed to the interface along any field there.", "check_against_measurements": {"summary": "The valence offsets were compared with published measurements on 103 pairs, whatever face was measured, and the conduction offsets on 40, many of them derived from measured gaps. They were 0.91 and 0.93 eV off (root mean square). Half of the valence offsets were within 0.38 eV, but 19 missed by over 1 eV, and the worst by 3.9 eV. Sorted afterwards, those with a face that is said to be made neutral by a partly filled plane, or with a warning of a field, did no better than predicting no change, and those with a gap of over 6 eV were about 1.2 eV off. The work and the dipole are unchecked. About a fifth of the library was added after this comparison: most of its magnets, ordered alloys and semimetals, every crystal of over 24 atoms, and those with Pr, Nd or a noble gas.", "properties": {"valence offset": {"bar": "missed, with a mean error in a change of 0.92 eV, against a bar of 0.35 and 1.76 for predicting no change", "least_change_taken_as_resolved": "0.95 eV"}, "conduction offset": {"bar": "missed, with a mean error in a change of 0.70 eV, against a bar of 0.35 and 1.42 for predicting no change", "least_change_taken_as_resolved": "0.95 eV"}}}, "known_limit": "Our DFT code often warns that a k-mesh, which is shifted off Γ, lacks the crystal's symmetry. For 107 bulk crystals with that warning, the HSE06 gaps were within 0.1 eV of VASP's. Its effect on the slabs is untested.", "warnings": ["Nothing tests how far the two crystals would react in time, or whether this interface could be grown. Other faces, endings or oxygen contents can give very different values."], "caution": "Some of these results are doubtful; see the notes after them.", "substrate": {"formula": "ZnS", "space_group": "F-43m", "lattice_lengths_A": [5.37, 5.37, 5.37], "face": "(100)", "cells_in_the_ending": 2, "outer_planes_before_relaxing": "Zn, S₂ at 1.3 Å, Zn₂ at 2.7 Å", "on_the_relaxed_bare_face": "each element's outermost atom lies at a depth of 0.0 Å for Zn and 0.2 Å for S", "hse06_gap_eV": 3.4, "r2scan_rvv10_gap_without_spin_orbit_coupling_eV": 2.7, "spin_orbit_coupling_included": true, "bare_ionisation_energy_eV": 6.3, "bare_electron_affinity_eV": 2.9}, "film": {"formula": "HfO2", "space_group": "P4_2/nmc", "lattice_lengths_A": [3.564, 3.564, 5.152], "face": "(100)", "cells_in_the_ending": 1, "outer_planes_before_relaxing": "HfO₂, HfO₂ at 1.8 Å", "on_the_relaxed_bare_face": "each element's outermost atom lies at a depth of 0.0 Å for O and 0.4 Å for Hf", "note": "The lattice lengths are the unstrained crystal's, and the bare levels the strained film's.", "hse06_gap_eV": 6.3, "r2scan_rvv10_gap_without_spin_orbit_coupling_eV": 5.16, "spin_orbit_coupling_included": true, "bare_ionisation_energy_eV": 7.45, "bare_electron_affinity_eV": 1.15}, "fit": "3 cells of HfO₂(100) on 4 of ZnS(100), with [001] along [001], in 57.7 Å² and 155 atoms; the film is strained by +4.2% and +0.4% in the plane and −0.9% along its normal", "values": {"valence_offset_eV": -2.04, "conduction_offset_eV": 0.86, "work_of_separation_J_per_m2": 1.16, "shortest_distance_across_A": 1.96, "interface_dipole_eV": -0.89, "alignment": "straddling (type I), with the lower conduction edge in ZnS and the higher valence edge in ZnS"}, "standard_errors": {}, "definitions": {"valence_offset_eV": "The film's valence edge less the substrate's.", "conduction_offset_eV": "The film's conduction edge less the substrate's.", "work_of_separation_J_per_m2": "The energy to part the interface into two relaxed slabs, with the film still strained.", "shortest_distance_across_A": "The shortest distance between an atom of the substrate and one of the film.", "interface_dipole_eV": "How far joining raises the film's levels against the substrate's, from where a common vacuum level puts them."}, "search": ["the learned potential PET-MAD, with D3's dispersion, relaxed 32 placings of 2 pairs of endings, and has a work of separation of 1.18 J/m² for this one", "ZnS(100) is made neutral by a partly filled outer plane, and ends, before relaxing and in 2 cells of its face, in Zn, S₂ at 1.3 Å, Zn₂ at 2.7 Å", "HfO₂ ends, before relaxing and in one cell of its face, in HfO₂, HfO₂ at 1.8 Å"], "other_endings": ["in the same DFT with ZnS ending in S, Zn₂ at 1.3 Å, S₂ at 2.7 Å, which ranks 1.12 J/m² behind: valence offset +1.33 eV, conduction offset +4.23 eV, dipole +0.70 eV and work of separation 0.33 J/m², with a bare ionisation energy of 8.09 eV for ZnS and Hf–S nearest across (its joined cell's furthest atom, of O, moved 1.00 Å)"], "bonding": "shortest distance across 1.96 Å (O–Zn, the film's atom first); contacts within 1.17 times their covalent radii and 0.7 Å of both atoms' shortest: O–Zn 5.2 per nm² at 1.96–2.08 Å, Hf–S 5.2 per nm² at 2.70–2.83 Å", "structure": {"cell_A": [[3.798, 3.798, 0.0], [-7.595, 7.595, 0.0], [0.0, 0.0, 50.4]], "symbols": "Zn S S Zn Zn S S Zn Zn S S Zn Zn S S Zn Zn S S Zn Zn S S Zn Zn S S Zn Zn S S Zn Zn S S Zn Zn S S Zn Zn S S Zn Zn S S Zn Zn S S Zn Zn S S Zn Hf O O Hf O O Hf O O Hf O O Hf O O Hf O O Hf O O Hf O O Hf O O Hf O O Hf O O Hf O O Hf O O Hf O O Hf O O Hf O O Hf O O Hf O O Hf O O Hf O O Hf O O Hf O O Hf O O Hf O O Hf O O Hf O O Hf O O Hf O O Hf O O Hf O O Hf O O Hf O O Hf O O", "substrate_atoms": 56, "positions_from_the_learned_potential_A": [[1.89, 1.9, 6.87], [-0.21, 1.9, 7.07], [0.2, 5.7, 7.06], [3.8, 3.8, 8.45], [-0.0, 3.8, 8.45], [1.9, 3.78, 9.8], [-1.9, 3.82, 9.81], [1.9, 1.9, 11.17], [-1.9, 1.9, 11.14], [-0.0, 1.9, 12.49], [0.0, 5.7, 12.49], [-3.8, 3.8, 13.83], [0.0, 3.8, 13.83], [1.9, 3.8, 15.17], [-1.9, 3.8, 15.17], [1.9, 1.9, 16.52], [-1.9, 1.9, 16.52], [0.0, 1.9, 17.86], [0.0, 5.7, 17.86], [-3.8, 3.8, 19.17], [0.07, 3.79, 19.19], [1.9, 3.76, 20.64], [-1.86, 3.77, 20.44], [-1.94, 5.71, 21.67], [1.83, 5.74, 21.85], [-0.15, 1.93, 23.3], [-0.14, 5.96, 23.12], [-0.48, 4.03, 24.16], [-1.9, 5.7, 6.87], [-4.01, 5.7, 7.07], [-3.59, 9.5, 7.06], [-0.0, 7.6, 8.45], [-3.8, 7.6, 8.45], [-1.9, 7.58, 9.8], [-5.7, 7.61, 9.81], [-1.9, 5.7, 11.17], [-5.7, 5.7, 11.14], [-3.8, 5.7, 12.49], [-3.8, 9.49, 12.49], [-7.6, 7.6, 13.83], [-3.8, 7.6, 13.83], [-1.9, 7.6, 15.17], [-5.7, 7.6, 15.17], [-1.9, 5.7, 16.52], [-5.7, 5.7, 16.52], [-3.8, 5.7, 17.86], [-3.8, 9.49, 17.86], [-7.59, 7.59, 19.26], [-3.86, 7.61, 19.2], [-1.92, 7.64, 20.45], [-5.69, 7.62, 20.64], [-5.65, 9.48, 22.08], [-5.59, 5.65, 21.92], [-3.64, 5.4, 23.12], [-3.65, 9.49, 23.33], [-3.44, 7.38, 24.17], [-3.14, 9.48, 43.18], [-5.2, 9.94, 43.53], [-7.25, 7.89, 43.47], [-6.25, 8.89, 41.99], [-4.16, 8.45, 41.74], [-6.0, 6.61, 41.65], [-2.73, 9.9, 39.73], [-4.65, 10.5, 39.74], [-6.56, 8.58, 39.91], [-5.83, 9.32, 38.09], [-3.85, 8.77, 38.09], [-5.74, 6.87, 38.09], [-2.67, 9.94, 36.33], [-4.65, 10.49, 36.33], [-6.55, 8.59, 36.33], [-5.83, 9.32, 34.56], [-3.85, 8.77, 34.56], [-5.74, 6.87, 34.56], [-2.67, 9.94, 32.8], [-4.65, 10.49, 32.8], [-6.55, 8.59, 32.8], [-5.83, 9.32, 31.03], [-3.85, 8.77, 31.03], [-5.74, 6.87, 31.03], [-2.65, 9.87, 29.34], [-4.59, 10.43, 29.3], [0.98, 1.06, 29.26], [-5.75, 9.27, 27.46], [-3.72, 8.78, 27.4], [-5.69, 6.9, 27.68], [-2.67, 10.02, 25.92], [2.82, 2.97, 25.96], [-6.63, 8.41, 25.84], [1.93, 4.42, 43.18], [-0.14, 4.88, 43.53], [-2.19, 2.83, 43.47], [-1.19, 3.83, 41.99], [0.9, 3.39, 41.74], [-0.94, 1.55, 41.65], [2.33, 4.83, 39.73], [0.41, 5.44, 39.74], [-1.5, 3.52, 39.91], [-0.76, 4.26, 38.09], [1.22, 3.71, 38.09], [-0.68, 1.81, 38.09], [2.39, 4.88, 36.33], [0.41, 5.43, 36.33], [-1.49, 3.52, 36.33], [-0.76, 4.26, 34.56], [1.22, 3.71, 34.56], [-0.68, 1.81, 34.56], [2.39, 4.88, 32.8], [0.41, 5.43, 32.8], [-1.49, 3.52, 32.8], [-0.76, 4.26, 31.03], [1.22, 3.71, 31.03], [-0.68, 1.81, 31.03], [2.37, 4.77, 29.27], [0.44, 5.52, 29.24], [-1.58, 3.74, 29.21], [-0.74, 4.13, 27.4], [1.1, 3.53, 27.86], [-0.87, 1.87, 27.49], [-1.11, 1.13, 25.68], [0.56, 5.06, 25.8], [-1.69, 3.42, 25.59], [-0.6, 6.95, 43.18], [-2.67, 7.41, 43.53], [-4.72, 5.36, 43.47], [-3.72, 6.36, 41.99], [-1.63, 5.92, 41.74], [-3.47, 4.08, 41.65], [-0.2, 7.36, 39.73], [-2.12, 7.97, 39.74], [-4.03, 6.05, 39.91], [-3.3, 6.79, 38.09], [-1.32, 6.24, 38.09], [-3.21, 4.34, 38.09], [-0.14, 7.41, 36.33], [-2.12, 7.96, 36.33], [-4.02, 6.06, 36.33], [-3.3, 6.79, 34.56], [-1.32, 6.24, 34.56], [-3.21, 4.34, 34.56], [-0.14, 7.41, 32.8], [-2.12, 7.96, 32.8], [-4.02, 6.06, 32.8], [-3.3, 6.79, 31.03], [-1.32, 6.24, 31.03], [-3.21, 4.34, 31.03], [-0.07, 7.47, 29.26], [-2.09, 7.9, 29.2], [-3.94, 6.02, 29.25], [-3.34, 6.72, 27.4], [-1.35, 6.12, 27.16], [-3.41, 4.4, 27.33], [-0.12, 7.09, 25.73], [-1.96, 8.01, 25.5], [-4.39, 6.58, 25.69]], "relaxed_positions_A": [[1.89, 1.9, 6.87], [-0.21, 1.9, 7.07], [0.2, 5.7, 7.06], [3.8, 3.8, 8.45], [-0.0, 3.8, 8.45], [1.9, 3.78, 9.8], [-1.9, 3.82, 9.81], [1.9, 1.9, 11.17], [-1.9, 1.9, 11.14], [0.0, 1.9, 12.49], [0.0, 5.7, 12.49], [-3.8, 3.8, 13.83], [0.0, 3.8, 13.83], [1.9, 3.8, 15.17], [-1.9, 3.8, 15.17], [1.9, 1.9, 16.52], [-1.9, 1.9, 16.52], [0.0, 1.9, 17.86], [0.0, 5.7, 17.86], [-3.8, 3.8, 19.17], [0.06, 3.79, 19.18], [1.9, 3.76, 20.63], [-1.87, 3.77, 20.44], [-1.94, 5.72, 21.67], [1.83, 5.74, 21.86], [-0.14, 1.92, 23.3], [-0.13, 5.96, 23.13], [-0.49, 4.02, 24.16], [-1.9, 5.7, 6.87], [-4.01, 5.7, 7.07], [-3.59, 9.5, 7.06], [-0.0, 7.6, 8.45], [-3.8, 7.6, 8.45], [-1.9, 7.58, 9.8], [-5.7, 7.61, 9.81], [-1.9, 5.7, 11.17], [-5.7, 5.7, 11.14], [-3.8, 5.7, 12.49], [-3.8, 9.49, 12.49], [-7.6, 7.6, 13.83], [-3.8, 7.6, 13.83], [-1.9, 7.6, 15.17], [-5.7, 7.6, 15.17], [-1.9, 5.7, 16.52], [-5.7, 5.7, 16.52], [-3.8, 5.7, 17.86], [-3.8, 9.49, 17.86], [-7.59, 7.59, 19.25], [-3.86, 7.6, 19.2], [-1.92, 7.65, 20.45], [-5.69, 7.62, 20.64], [-5.65, 9.48, 22.06], [-5.59, 5.66, 21.93], [-3.64, 5.4, 23.14], [-3.66, 9.51, 23.34], [-3.43, 7.38, 24.18], [-3.15, 9.47, 43.18], [-5.21, 9.93, 43.54], [-7.26, 7.88, 43.47], [-6.26, 8.89, 42.0], [-4.17, 8.44, 41.74], [-6.01, 6.6, 41.65], [-2.74, 9.89, 39.73], [-4.66, 10.49, 39.75], [-6.57, 8.57, 39.92], [-5.84, 9.31, 38.1], [-3.86, 8.76, 38.1], [-5.76, 6.87, 38.1], [-2.68, 9.93, 36.33], [-4.66, 10.48, 36.33], [-6.56, 8.58, 36.33], [-5.84, 9.31, 34.57], [-3.86, 8.76, 34.57], [-5.76, 6.87, 34.57], [-2.68, 9.93, 32.8], [-4.66, 10.48, 32.8], [-6.56, 8.58, 32.8], [-5.84, 9.31, 31.03], [-3.86, 8.76, 31.03], [-5.76, 6.87, 31.03], [-2.66, 9.85, 29.34], [-4.6, 10.42, 29.31], [0.97, 1.05, 29.27], [-5.75, 9.27, 27.47], [-3.71, 8.78, 27.43], [-5.69, 6.89, 27.69], [-2.67, 10.01, 25.93], [2.82, 2.96, 25.99], [-6.64, 8.41, 25.86], [1.92, 4.41, 43.18], [-0.15, 4.87, 43.54], [-2.2, 2.82, 43.47], [-1.2, 3.82, 42.0], [0.89, 3.38, 41.74], [-0.95, 1.54, 41.65], [2.32, 4.82, 39.73], [0.4, 5.43, 39.75], [-1.51, 3.51, 39.92], [-0.78, 4.25, 38.1], [1.21, 3.7, 38.1], [-0.69, 1.8, 38.1], [2.38, 4.87, 36.33], [0.4, 5.42, 36.33], [-1.5, 3.52, 36.33], [-0.78, 4.25, 34.57], [1.21, 3.7, 34.57], [-0.69, 1.8, 34.57], [2.38, 4.87, 32.8], [0.4, 5.42, 32.8], [-1.5, 3.52, 32.8], [-0.78, 4.25, 31.03], [1.21, 3.7, 31.03], [-0.69, 1.8, 31.03], [2.36, 4.77, 29.28], [0.43, 5.52, 29.25], [-1.59, 3.74, 29.22], [-0.75, 4.11, 27.4], [1.09, 3.52, 27.88], [-0.89, 1.87, 27.5], [-1.11, 1.12, 25.68], [0.55, 5.04, 25.82], [-1.71, 3.41, 25.59], [-0.61, 6.94, 43.18], [-2.68, 7.4, 43.54], [-4.73, 5.35, 43.47], [-3.73, 6.35, 42.0], [-1.64, 5.91, 41.74], [-3.48, 4.07, 41.65], [-0.21, 7.36, 39.73], [-2.13, 7.96, 39.75], [-4.04, 6.04, 39.92], [-3.31, 6.78, 38.1], [-1.33, 6.23, 38.1], [-3.22, 4.33, 38.1], [-0.15, 7.4, 36.33], [-2.13, 7.95, 36.33], [-4.03, 6.05, 36.33], [-3.31, 6.78, 34.57], [-1.33, 6.23, 34.57], [-3.22, 4.33, 34.57], [-0.15, 7.4, 32.8], [-2.13, 7.95, 32.8], [-4.03, 6.05, 32.8], [-3.31, 6.78, 31.03], [-1.33, 6.23, 31.03], [-3.22, 4.33, 31.03], [-0.07, 7.46, 29.26], [-2.09, 7.89, 29.22], [-3.95, 6.01, 29.26], [-3.36, 6.71, 27.41], [-1.36, 6.11, 27.16], [-3.42, 4.39, 27.33], [-0.13, 7.07, 25.73], [-1.96, 8.02, 25.5], [-4.4, 6.6, 25.69]], "largest_force_eV_per_A": 0.047}, "notes_on_the_results": {"warnings": ["ZnS's bare levels, and so the dipole, are those of its partly filled plane, and may be far from a real surface's. So may the line-up, where the crystals hardly bond."]}, "run_times": ["structure search with the learned potential PET-MAD and D3 (155 atoms): 385 s on 16 vCPUs (Intel Xeon).", "r²SCAN+rVV10 potentials and edges of a bulk crystal in our DFT code, 2 runs (2 to 6 atoms): 4 s each on 16 vCPUs (AMD EPYC).", "HSE06 band edges of a bulk crystal in our DFT code, 2 runs (2 to 6 atoms): 7 to 9 s each on 16 vCPUs (AMD EPYC, Intel Xeon).", "r²SCAN+rVV10 relaxation of a slab in our DFT code, 5 runs (56 to 155 atoms): 54 to 738 s each on 16 vCPUs (AMD EPYC, Intel Xeon).", "r²SCAN+rVV10 single point of a slab in our DFT code, 5 runs (56 to 155 atoms): 18 to 154 s each on 16 vCPUs (AMD EPYC)."]}